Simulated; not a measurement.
{"reaction": "RuCp2 + Al(CH3)3 → Ru(CH3)Cp + Al(CH3)2Cp", "what": "Exchange of ligands in the gas: Cp on Ru changes places with CH3 on the Al of Al(CH3)3.", "abbreviations": {"Cp": "cyclopentadienyl, C5H5"}, "about": "One reaction of two uncharged molecules in the gas. The first is a precursor for atomic layer or chemical vapour deposition, a fragment of one or the product of its earlier exchanges, and the other a co-reactant, etchant, by-product or radical that it may meet. Such reactions run where doses overlap, and are only analogues of those on a surface. The reaction was listed by rule, so the same pair may react faster in another way, and its molecules may never have been made. Each is taken as a monomer, though some, such as BH3 and many of Al's, dimerise. Formulas show which atoms are joined, and no multiple bonds.", "method": {"program": "PySCF 2.15.1, in Gaussian basis sets with density fitting. Elements beyond Kr have scalar-relativistic core potentials, and lighter ones no relativity.", "search": "The learned potential OrbMol-v2 searched each molecule's shapes, conformers and spins. It sought the path from random guesses with the bonds half made, and by drawing the free molecules together, and followed each saddle down on both sides. Isomers of one complex are taken to interconvert freely.", "structures": "The lowest few forms of each molecule and the lowest path's saddles were relaxed in ωB97X-D3(BJ), in def2-TZVP with def2-SVP on C and H. So were that path's intermediates, and the reactants' complex and the deepest one where the potential binds them by over 34 kJ/mol, in one whole spin. That functional also gave the harmonic vibrations (by finite differences), the dipoles, the Mayer bond orders and the Hirshfeld charges, whose free atoms are spherical, spin-restricted Hartree–Fock ones.", "energies": "Single points on those structures in def2-TZVPD, with no counterpoise correction. ωB97M-V is the main method, and each molecule has the spin that is lowest in it. Open shells are unrestricted, and so is a singlet saddle, pair's complex or molecule with a partly filled d shell, where ωB97X-D3(BJ) finds that lower. Those states were tested for stability only in that functional, from which the others start. The d⁰ molecules of Cr, Ru and Os were tested too, unless a doubt says otherwise, but are taken as open shells only where all four functionals prefer that by 8 kJ/mol or more, since exact exchange favours it. Other singlet molecules are restricted and untested. r²SCAN has no exact exchange, and usually puts barriers too low. Spin–orbit coupling is left out, but for the levels of free O, OH and halogen atoms, which are from separate first-order PBE0 runs in our DFT code.", "thermal_terms": "Ideal gases at 1 bar, of rigid rotors with unscaled harmonic vibrations, each in one conformer. The entropy of modes under about 100 cm⁻¹ is damped by Grimme's formula. All the methods share these terms.", "rates": "Transition-state theory from the free reactants over each saddle, with Eckart's tunnelling. That is in series with their meeting, as hard spheres 5 Å across, and with the products' parting, by detailed balance with such a meeting (or for a single product, with its falling apart at kT/h). They're forward rates, in the limit of high pressure, with any complex in a steady state. An error of 10 kJ/mol changes one eightfold at 300 °C. The shared entropies' error can be tenfold too, and isn't in the spread."}, "known_errors": ["Against measurements on small molecules, ωB97M-V missed three of our five marks. Its reaction enthalpies are off by 7 kJ/mol on average (8%) in 27 cases with no transition metal, which passed, and by 20 (24%) in 14 with one, which missed. Its 16 rates of abstraction are off threefold on average, which passed. Its 12 other rates are off twentyfold, and their changes between like cases by 106%, which missed. The worst are its only two of transition metals: Ti(NMe2)4 with NH3 is ten million times too slow, for no known reason, and Fe(CO)4 with H2, which changes spin, 20,000 times too fast. Its 20 activation energies are off by 7 kJ/mol (42%), which missed. In that order CCSD(T), which lacks that Ti case, is off by 6%, 16%, elevenfold, eightfold and 21%. Four more cases have no calculated rate. Nearly all the rates are of silanes and germanes, and none is of Mo, W, Ru, Rh or Ir, nor of an exchange between centres, a silylation, an addition to an oxo or a transfer of O.", "In 47 random cases with a rate, most of them small, a separate search from other random starts gave one over ten times higher in 1 (2%), by 300,000 times, and over ten times lower in 2.", "DFT refines only the potential's lowest saddle for a stage, unless that fails. "], "molecules": {"RuCp2": {"spin": "singlet", "reacting_bonds": ["Ru–C 2.17 Å, order 0.49; summed over that group's 5 donor atoms, 2.44"], "charges_e": ["Ru +0.30"], "dipole_D": 0.0, "symmetry_number": 10}, "Al(CH3)3": {"spin": "singlet", "reacting_bonds": ["Al–C 1.96 Å, order 1.05"], "dipole_D": 0.01, "symmetry_number": 6}, "Ru(CH3)Cp": {"spin": "singlet", "reacting_bonds": ["Ru–C 2.05 Å, order 0.94"], "charges_e": ["Ru +0.37"], "dipole_D": 1.45, "symmetry_number": 1}, "Al(CH3)2Cp": {"spin": "singlet", "reacting_bonds": ["Al–C 2.26 Å, order 0.42; summed over that group's 5 donor atoms, 1.88"], "charges_e": ["Al +0.50"], "dipole_D": 0.93, "symmetry_number": 1}}, "reaction_enthalpy_at_298_K_kJ_mol": {"ωB97M-V": 299.5, "PW6B95-D3(BJ)": 293.8, "PBE0-D3(BJ)": 295.6, "r²SCAN-D4": 290.8, "range": "8.7 kJ/mol, 3% of their mean size", "signs": "agree"}, "of_which_zero_point_kJ_mol": -5.1, "reaction_entropy_at_298_K_J_mol_K": 47.7, "ωB97M-V_reaction_free_energy_at_1_bar_kJ_mol": {"100 °C": 281.8, "200 °C": 277.0, "300 °C": 272.2, "400 °C": 267.3}, "paths": [{"whole_spin": "singlet", "tries": 80, "path": "The lowest found. A lower one may exist.", "stages": [{"no_saddle_in_DFT": "The potential has one between the reactants' complex and an intermediate with both the old and the new bonds. DFT converged one from it, but its descents didn't reach those minima.", "electronic_energy_of_the_potentials_saddle_over_the_free_reactants_kJ_mol": {"ωB97M-V": 138.9, "PW6B95-D3(BJ)": 127.1, "PBE0-D3(BJ)": 136.7, "r²SCAN-D4": 131.9, "range": "11.8 kJ/mol, 9% of their mean size", "signs": "agree"}}, {"no_saddle_in_DFT": "On the potential the free products can fall together into an intermediate with both the old and the new bonds with no barrier. ωB97X-D3(BJ) single points at 18 places on that approach, from +9 to -194 kJ/mol over those molecules in their lowest spins, rise by 16 kJ/mol, so there may be a barrier of up to about that, but a search from their top found no saddle of this reaction."}], "lowest_complexes_found": [{"what": "an intermediate with both the old and the new bonds", "enthalpy_over_the_free_reactants_at_298_K_kJ_mol": {"ωB97M-V": 130.8, "PW6B95-D3(BJ)": 123.3, "PBE0-D3(BJ)": 120.5, "r²SCAN-D4": 112.6, "range": "18.2 kJ/mol, 15% of their mean size", "signs": "agree"}, "entropy_at_298_K_J_mol_K": -166.5, "parting": ["Ru–C 2.31 Å, order 0.41; summed over that group's 5 donor atoms, 0.93", "Al–C 2.10 Å, order 0.61"], "forming": ["Ru–C 2.23 Å, order 0.53", "Al–C 2.19 Å, order 0.46; summed over that group's 5 donor atoms, 0.69"], "other_bonds_between_the_two": ["Ru–Al 2.76 Å, order 0.15", "Ru–H 2.12 Å, order 0.12"], "charge_on_the_first_reactants_atoms_e": 0.21}]}], "rates": {"no_saddle": "The methods enter only by the reaction's free energy, so their agreement says nothing of the rate's error.", "°C": [100, 200, 300, 400], "log10_rate_constant_cm3_per_molecule_and_s": {"ωB97M-V": [-49.0, -40.1, -34.3, -30.2], "PW6B95-D3(BJ)": [-48.2, -39.5, -33.8, -29.8], "PBE0-D3(BJ)": [-48.5, -39.7, -33.9, -29.9], "r²SCAN-D4": [-47.8, -39.2, -33.5, -29.5], "range": [1.2, 0.9, 0.8, 0.7]}, "ωB97M-V_log10_chance_per_collision": [-39.5, -30.6, -24.9, -20.8], "ωB97M-V_limited_at_300_°C_by": "the products' parting, so this is only a ceiling, and the need to line up can make the real rate far lower"}, "doubts": ["Some of these results are doubtful; see the notes after them."], "notes_on_the_results": {"doubts": ["A stage of the singlet path has no saddle in DFT, and its rate takes that stage to be no bottleneck."]}, "run_times": ["search over shapes, conformers and spins, with the learned potential OrbMol-v2, 4 runs (13 to 21 atoms): 26 to 160 s each on 4 vCPUs (AMD EPYC).", "ωB97X-D3(BJ) relaxations and vibrations, and single points in four functionals, in PySCF, 3 runs (15 to 21 atoms): 802 to 1,878 s each on 8 vCPUs (AMD EPYC).", "ωB97X-D3(BJ) relaxations and vibrations, and single points in four functionals, in PySCF (13 atoms): 320 s on 4 vCPUs (AMD EPYC).", "search for a reaction's path, with the learned potential OrbMol-v2 (34 atoms): 2,161 s on 16 vCPUs (AMD EPYC).", "ωB97X-D3(BJ) saddle search and vibrations, and single points in four functionals, in PySCF (34 atoms): 22,709 s on 16 vCPUs (AMD EPYC).", "ωB97X-D3(BJ) single points along a path, and a saddle search from its top, in PySCF (34 atoms): 17,212 s on 16 vCPUs (AMD EPYC).", "ωB97X-D3(BJ) relaxation of a complex, its vibrations, and single points in four functionals, in PySCF (34 atoms): 6,623 s on 16 vCPUs (AMD EPYC)."]}